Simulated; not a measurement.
{"property": "segregation of a dopant, solute or vacancy to a planar fault", "host": "AlSb", "host_structure": "zinc-blende", "fault": "intrinsic stacking fault on (1 1 1)", "guest": "Ge on a site of Sb, at a charge of −1", "series": ["Guests on sites of Sb at the intrinsic stacking fault on (1 1 1) in zinc-blende AlSb"], "definition": "A segregation energy is that of the cell with the guest at a site, less that with it at the reference, 13.8 Å from the fault's middle. A negative one means that the fault binds the guest. The cell has a uniform background of opposite charge, and no free carriers. The record is for this charge alone, which needn't be the stable one. The fault is polar: in r²SCAN an electron's potential energy steps by +0.005 eV across it, as the height rises towards the cation face. So a negative guest lies 0.005 eV higher anywhere above the fault, until free carriers screen the step. Its energies are shifted to count from the crystal on the other side, with the repeated cell's own field taken out. Every method takes r²SCAN's step, so they agree more than they otherwise would. ", "method": "r²SCAN in VASP 6.6.1, with plane waves and PAW, in a fixed periodic cell of 192 sites, in which the faults lie 29 Å apart and the guest 15.1 Å from its images. The learned potential PET-MAD, which knows no charge, relaxed 20 starts, with the guest or its neighbours pushed off each site. r²SCAN relaxed every atom, from each ideal site, shaken and without symmetry. It took the PAW files Sb_GW, Al and Ge_d, and our own optimiser moved the atoms. Any Bader charges are critic2's, on VASP's grid, and any moments are within the PAW spheres. The plane waves had a cutoff of 390 eV, with Gaussian smearing of 0.01 eV, and energies are taken to zero width. The k-mesh was 2×2×1, shifted off Γ. Each final structure was run with and without spin, unless it had closed shells and a gap of over 0.4 eV, and the lower state kept. HSE06 and PBEsol repeated the main sites as single points on r²SCAN's structures, at 390 and 390 eV. The structures were scaled by 0.998 for PBEsol, which brings the pure host to that functional's own volume. HSE06 began from r²SCAN's spin, at the one k-point (¼, ¼, ¼) and with a coarser grid for the orbitals, and its energies add r²SCAN's change from those to its own mesh and grid. There is no spin–orbit coupling, and no vibration or temperature. Neighbours are listed out to 3.26 Å, or to 1.22 times the nearest one's distance if that is more. The clean fault's and the perfect crystal's values are from smaller cells, with their own meshes and cutoffs. VASP's warning BRMIX is harmless where it comes from starting a charged cell with neutral atoms' densities.", "known_errors": "No segregation energy has been checked against a measurement. Wider or longer cells moved ten guests' energies by 0.003 eV (3%) on average, and at most by 0.019. A search with about three times the starts, and harder shakes, changed one of 32 cases drawn at random by over 0.01 eV: an interstitial H, by 0.08. None of those guests had a lone pair. Any checks and tests that are quoted were made in another program, our DFT code, on like cells. On 33 cases in semiconductors, the two programs' segregation energies differed on average by 0.005 eV (2%) in r²SCAN and 0.004 (2%) in HSE06, and at most by 0.04 of 1.5 eV.", "segregation_energy_on_the_site_nearest_the_fault's_middle_eV": {"r2SCAN": 0.037, "HSE06": 0.027, "PBEsol": 0.031}, "agreement": "The methods agree on the sign. They span 0.01, or 32% of their mean size.", "lowest_site_near_the_fault": {"height_ang": -4.03, "segregation_energy_eV": {"r2SCAN": 0.013, "HSE06": 0.007, "PBEsol": 0.01}}, "sites": [{"height_ang": -0.45, "segregation_energy_eV": {"r2SCAN": 0.037, "HSE06": 0.027, "PBEsol": 0.031}, "r2SCAN": {"without_the_guest": {"stacking": "hexagonal", "neighbours_ang": "3 Al at 2.679, 1 Al at 2.688"}, "neighbours_ang": "3 Al at 2.476, 1 Al at 2.483", "move_off_the_site_ang": 0.0, "bader_charge_e": -2.1, "gap_on_a_mesh_that_misses_the_band_edges_eV": 1.53}}, {"height_ang": 3.14, "segregation_energy_eV": {"r2SCAN": 0.027, "HSE06": 0.02, "PBEsol": 0.021}, "r2SCAN": {"without_the_guest": {"stacking": "hexagonal", "neighbours_ang": "3 Al at 2.677, 1 Al at 2.688"}, "neighbours_ang": "3 Al at 2.473, 1 Al at 2.484", "move_off_the_site_ang": 0.0, "bader_charge_e": -2.1, "gap_on_a_mesh_that_misses_the_band_edges_eV": 1.54}}, {"height_ang": -4.03, "segregation_energy_eV": {"r2SCAN": 0.013, "HSE06": 0.007, "PBEsol": 0.01}, "r2SCAN": {"without_the_guest": {"stacking": "cubic", "neighbours_ang": "4 Al at 2.678"}, "neighbours_ang": "4 Al at 2.474", "move_off_the_site_ang": 0.0, "bader_charge_e": -2.1, "gap_on_a_mesh_that_misses_the_band_edges_eV": 1.54}}, {"height_ang": -11.17, "segregation_energy_eV": {"r2SCAN": 0.0}, "r2SCAN": {"without_the_guest": {"stacking": "cubic", "neighbours_ang": "4 Al at 2.676"}, "neighbours_ang": "4 Al at 2.474", "move_off_the_site_ang": 0.0, "bader_charge_e": -2.1, "gap_on_a_mesh_that_misses_the_band_edges_eV": 1.55}}, {"height_ang": 13.84, "role": "the reference", "stands_at_eV": 0.005, "r2SCAN": {"without_the_guest": {"stacking": "cubic", "neighbours_ang": "4 Al at 2.676"}, "neighbours_ang": "4 Al at 2.473", "move_off_the_site_ang": 0.0, "bader_charge_e": -2.1, "gap_on_a_mesh_that_misses_the_band_edges_eV": 1.55}}], "clean_fault_r2SCAN": {"energy_mJ_per_m2": 29.4, "expansion_along_the_normal_ang": 0.032, "volume_for_each_site_ang3": 29.55}, "perfect_crystal_r2SCAN": {"space_group": "F-43m (216)", "unstrained_cell_to_which_the_indices_refer": {"a_ang": 6.181, "b_ang": 6.181, "c_ang": 6.181, "alpha": 90.0, "beta": 90.0, "gamma": 90.0}, "bulk_modulus_at_fixed_shape_and_sites_GPa": 56, "unstrained_gap_on_its_own_denser_mesh_eV": 1.49}, "structures_r2SCAN": {"about": "The atoms are those nearest the guest, in Å from it, with z along the fault's normal.", "cell_ang": [[13.112, -7.57, 0.0], [0.0, 15.14, 0.0], [0.0, 0.0, 28.58]], "at_a_height_of_-0.45_ang": ["Ge 0.000 0.000 0.000", "Al 2.020 1.167 0.829", "Al -2.021 1.166 0.829", "Al -0.001 -2.334 0.829", "Al 0.000 0.000 -2.483", "Sb 4.329 0.014 0.008", "Sb 2.176 3.744 0.008", "Sb 2.152 -3.757 0.008", "Sb -2.154 -3.757 0.008", "Sb -4.331 0.014 0.008", "Sb -2.178 3.743 0.008", "Sb 2.172 1.254 3.542", "Sb -0.001 -2.508 3.542", "Sb -2.172 1.254 3.542", "Sb 2.152 1.243 -3.560", "Sb -0.001 -2.485 -3.559", "Sb -2.153 1.243 -3.560", "Al 0.000 0.000 4.473"], "at_the_reference": ["Ge 0.000 0.000 0.000", "Al -2.019 -1.166 0.819", "Al 0.001 0.000 -2.472", "Al 0.001 2.333 0.820", "Al 2.021 -1.166 0.820", "Sb -2.175 -1.256 3.520", "Sb -2.152 1.243 -3.539", "Sb 2.154 1.243 -3.539", "Sb 0.001 -2.486 -3.539", "Sb 0.001 2.513 3.521", "Sb 2.177 -1.256 3.520", "Sb 2.154 3.757 0.011", "Sb -2.176 -3.744 0.011", "Sb -4.330 -0.013 0.011", "Sb -2.153 3.757 0.011", "Sb 4.331 -0.013 0.011", "Sb 2.177 -3.743 0.011"]}, "run_times": ["r²SCAN relaxation of the perfect crystal, in VASP (2 atoms): 139 s on 16 vCPUs (AMD EPYC).", "r²SCAN relaxation of a fault, with single points of it and of the perfect crystal, in VASP, 2 runs (16 to 28 atoms): 606 to 911 s each on 32 vCPUs (AMD EPYC, Intel Xeon).", "a search of a guest's sites and forms on the learned potential PET-MAD (192 atoms): 90 s on 16 vCPUs (AMD EPYC).", "r²SCAN runs of the wide cell without a guest, in VASP, 2 runs (192 atoms): 1,474 to 4,555 s each on 32 vCPUs (AMD EPYC).", "r²SCAN relaxation and single point of a guest at one site, in VASP, 5 runs (192 atoms): 2,191 to 5,124 s each on 32 vCPUs (AMD EPYC, Intel Xeon).", "HSE06 single points on r²SCAN's structures, in VASP, 4 runs (192 atoms): 1,842 to 3,780 s each on 32 vCPUs (AMD EPYC).", "PBEsol search for the perfect crystal's volume, in VASP (2 atoms): 26 s on 16 vCPUs (AMD EPYC).", "PBEsol single points on r²SCAN's structures, in VASP, 4 runs (192 atoms): 381 to 619 s each on 32 vCPUs (AMD EPYC, Intel Xeon)."]}